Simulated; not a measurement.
{"series": "Competing phases: perovskite BaTiO₃ with n times 1 K for Ba and 1 Ta for Ti, with its cations in a quasi-random order, stress-free", "what_changes": "the share", "about": "These values are gathered from the members' own records, and the series may have further members that aren't given here. A pair of members is compared in the methods that have both. The methods disagree on it if two put it in opposite orders, each by more than any stated margin, and it's otherwise too close to tell if one is within that margin. Signs are counted likewise. A percentage is null where the mean size is within the margin. Agreement between methods doesn't show that they're right.", "quantities": [{"quantity": "its energy over the compounds into which it could split, in meV per formula unit", "methods_and_checks": ["DFT in VASP at 0 K, in small ordered cells, from structures that the learned potential PET-MAD proposed. Each functional has its own relaxations, but for HSE06, which is on the r²SCAN+rVV10 structures. For such cells it has no check against measurements. A doped cell is one arrangement in one shape of cell, either of which can decide the sign of a change."], "members": [{"member": "n = 1 in 8 formula units, Ba₇KTi₇TaO₂₄", "r²SCAN+rVV10": 27.7, "PBEsol": 23.5, "LDA": 29.0, "HSE06": 23.2}, {"member": "n = 2 in 8 formula units, Ba₆K₂Ti₆Ta₂O₂₄", "note": "As the cell repeats, its added K and Ta atoms form endless rows of sites under 4 Å apart.", "r²SCAN+rVV10": 46.4, "PBEsol": 38.9, "LDA": 49.9, "HSE06": 36.1}, {"member": "n = 4 in 8 formula units, Ba₄K₄Ti₄Ta₄O₂₄", "note": "As the cell repeats, its added K and Ta atoms form an endless network of sites under 4 Å apart.", "r²SCAN+rVV10": 69.2, "PBEsol": 57.3, "LDA": 71.0, "HSE06": 55.3}], "agreement": {"margin": 1.5, "all methods": {"on_each_member's_sign": {"agree": 3, "disagree": 0}, "on_each_pair's_order": {"agree": 3, "disagree": 0}}, "PBEsol against r²SCAN+rVV10": {"on_each_member's_sign": {"agree": 3, "disagree": 0}, "on_each_pair's_order": {"agree": 3, "disagree": 0}, "mean_difference": -7.87, "mean_absolute_difference_as_percent_of_the_mean_size": 16.5, "mean_absolute_difference_in_changes_between_members_as_percent_of_their_mean_size": 18.6}, "LDA against r²SCAN+rVV10": {"on_each_member's_sign": {"agree": 3, "disagree": 0}, "on_each_pair's_order": {"agree": 3, "disagree": 0}, "mean_difference": 2.2, "mean_absolute_difference_as_percent_of_the_mean_size": 4.6, "mean_absolute_difference_in_changes_between_members_as_percent_of_their_mean_size": 5.3}, "HSE06 against r²SCAN+rVV10": {"on_each_member's_sign": {"agree": 3, "disagree": 0}, "on_each_pair's_order": {"agree": 3, "disagree": 0}, "mean_difference": -9.57, "mean_absolute_difference_as_percent_of_the_mean_size": 20.0, "mean_absolute_difference_in_changes_between_members_as_percent_of_their_mean_size": 22.7}}}]}